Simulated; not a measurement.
{"formula": "Sr3YB24", "space_group": "Pmmm", "property": "plasma frequency and Fermi velocity", "method": {"name": "r²SCAN", "program": "The DFT code and BoltzTraP2 26.3.1", "known_error": "In our tests on 28 metals, its plasma frequencies missed the measured ones by 13% in the median and were mostly too high, most of all in the magnets Fe and FeSn, at 1.7 and 2.6 times the measured."}, "notes": ["BoltzTraP2 interpolated the bands from 350 irreducible k-points. The sums over the Fermi surface are at 300 K, without spin–orbit coupling. The plasma frequency is Drude's, unscreened. All electrons are taken to have one mean free path λ, which isn't calculated. Correlations that make electrons heavier are left out."], "structure": {"cell": {"a": 4.158, "b": 5.887, "c": 11.756}, "sites": [["Sr", "1a", 0, 0, 0], ["Sr", "2r", 0, 0.5, 0.2498], ["Y", "1c", 0, 0, 0.5], ["B", "2k", 0.2027, 0.5, 0], ["B", "2l", 0.2011, 0.5, 0.5], ["B", "4v", 0.5, 0.1489, 0.1775], ["B", "4v", 0.5, 0.1491, 0.3266], ["B", "4v", 0.5, 0.3511, 0.0748], ["B", "4v", 0.5, 0.3512, 0.4257], ["B", "4w", 0.2019, 0, 0.253]], "relaxed_in": "r²SCAN", "starting_structure": "a guess, made by putting other elements into another crystal's structure, and relaxing or resizing it with learned potentials"}, "values": {"plasma_frequency_eV": 2.92, "rms_fermi_velocity_1e5_m_per_s": 8.42, "resistivity_times_mean_free_path_1e-16_ohm_m2": 48.9, "lowest_plasma_frequency_eV": 1.57, "highest_plasma_frequency_eV": 3.44, "resistivity_times_mean_free_path_along_best_axis_1e-16_ohm_m2": 35.2, "resistivity_times_mean_free_path_along_worst_axis_1e-16_ohm_m2": 163}, "ground_state": {"method": "r²SCAN", "program": "dft", "energy_above_hull_meV_per_atom": 0, "magnetic_order": "none"}, "notes_on_the_results": {"notes": ["The plasma frequency is 3.44 eV along a, 3.36 along b and 1.57 along c, with a root mean square of 2.92. On their own k-mesh, these sums have 0.047 states per eV and atom at the Fermi level.", "The resistivity times λ is 35.2 × 10⁻¹⁶ Ω m² along a, 37.3 along b and 163 along c, with a harmonic mean of 48.9."]}, "run_times": {"this_property": ["r²SCAN single point with band energies, 5 runs (28 atoms, 180 k-points): from 14 s (bands at 138 k-points) to 25 s (bands at 350 k-points) on 16 vCPUs (AMD EPYC), summing to 97 s.", "BoltzTraP2, band interpolation and Boltzmann transport, 3 runs (28 atoms, 4 bands): from 6 s (56 irreducible k-points) to 7 s (350 irreducible k-points) on 4 vCPUs (AMD EPYC), summing to 20 s.", "Together these used 27 vCPU-minutes."]}}